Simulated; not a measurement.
{"material": "P6₃/mmc BaNiO₃(10-10) on Immm Li₂PdO₂(001)", "family": "junctions of semiconductors and insulators", "design": {"substrate": "Li2PdO2", "film": "BaNiO3", "fit": 1}, "method": "One abrupt interface between two stoichiometric slabs in vacuum, at 0 K, with the film strained to the substrate. Indices are on the axes of each space group's standard setting. Each crystal was relaxed beforehand in r²SCAN+rVV10 in VASP. The learned potential PET-MAD ranked its faces and endings, and with D3 chose the arrangement, and but for magnetic metals and some other magnets set the film's thinning and inner displacements and each slab's far face, which DFT holds as they are. r²SCAN+rVV10 in our DFT code (PAW, 480 eV, dipole correction) relaxed up to 6 Å on each side of the interface, and the same atoms of each slab alone, for up to three pairs of endings. The values are those of the pair with the highest work of separation less the cost of its two cuts, which is the potential's less what the bare slabs gain in DFT. Band edges are those of the unstrained bulk crystals in HSE06, plus any spin–orbit shift from r²SCAN in VASP, lined up by the atoms' potentials in each slab's middle, and followed to the interface along any field there.", "check_against_measurements": {"summary": "The valence offsets were compared with published measurements on 103 pairs, whatever face was measured, and the conduction offsets on 40, many of them derived from measured gaps. They were 0.91 and 0.93 eV off (root mean square). Half of the valence offsets were within 0.38 eV, but 19 missed by over 1 eV, and the worst by 3.9 eV. Sorted afterwards, those with a face that is said to be made neutral by a partly filled plane, or with a warning of a field, did no better than predicting no change, and those with a gap of over 6 eV were about 1.2 eV off. The work and the dipole are unchecked. About a fifth of the library was added after this comparison: most of its magnets, ordered alloys and semimetals, every crystal of over 24 atoms, and those with Pr, Nd or a noble gas.", "properties": {"valence offset": {"bar": "missed, with a mean error in a change of 0.92 eV, against a bar of 0.35 and 1.76 for predicting no change", "least_change_taken_as_resolved": "0.95 eV"}, "conduction offset": {"bar": "missed, with a mean error in a change of 0.70 eV, against a bar of 0.35 and 1.42 for predicting no change", "least_change_taken_as_resolved": "0.95 eV"}}}, "known_limit": "Our DFT code often warns that a k-mesh, which is shifted off Γ, lacks the crystal's symmetry. For 107 bulk crystals with that warning, the HSE06 gaps were within 0.1 eV of VASP's. Its effect on the slabs is untested.", "warnings": ["Nothing tests how far the two crystals would react in time, or whether this interface could be grown. Other faces, endings or oxygen contents can give very different values."], "caution": "Some of these results are doubtful; see the notes after them.", "substrate": {"formula": "Li2PdO2", "space_group": "Immm", "lattice_lengths_A": [2.988, 3.732, 9.159], "face": "(001)", "cells_in_the_ending": 1, "outer_planes_before_relaxing": "Li, O at 0.4 Å, Pd at 1.8 Å", "on_the_relaxed_bare_face": "each element's outermost atom lies at a depth of 0.0 Å for Li, 0.2 Å for O and 1.5 Å for Pd", "hse06_gap_eV": 3.25, "r2scan_rvv10_gap_without_spin_orbit_coupling_eV": 1.61, "spin_orbit_coupling_included": true, "bare_ionisation_energy_eV": 5.12, "bare_electron_affinity_eV": 1.87}, "film": {"formula": "BaNiO3", "space_group": "P6_3/mmc", "lattice_lengths_A": [5.616, 5.616, 4.764], "face": "(10-10)", "cells_in_the_ending": 1, "outer_planes_before_relaxing": "BaO, O₂ at 0.9 Å, Ni₂ at 1.6 Å, O₂ at 2.3 Å", "on_the_relaxed_bare_face": "each element's outermost atom lies at a depth of 0.0 Å for O, 0.1 Å for Ba and 1.4 Å for Ni", "note": "The lattice lengths are the unstrained crystal's, and the bare levels the strained film's.", "hse06_gap_eV": 3.2, "r2scan_rvv10_gap_without_spin_orbit_coupling_eV": 1.62, "spin_orbit_coupling_included": true, "bare_ionisation_energy_eV": 5.45, "bare_electron_affinity_eV": 2.25}, "fit": "2 cells of BaNiO₃(10-10) on 5 of Li₂PdO₂(001), with [0001] along [110], in 55.8 Å² and 225 atoms; the film is strained by +4.1% and +0.1% in the plane and −1.2% along its normal", "values": {"valence_offset_eV": -1.67, "conduction_offset_eV": -1.72, "work_of_separation_J_per_m2": 1.2, "shortest_distance_across_A": 1.96, "interface_dipole_eV": -1.33, "alignment": "staggered (type II), with the lower conduction edge in BaNiO₃ and the higher valence edge in Li₂PdO₂"}, "standard_errors": {}, "definitions": {"valence_offset_eV": "The film's valence edge less the substrate's.", "conduction_offset_eV": "The film's conduction edge less the substrate's.", "work_of_separation_J_per_m2": "The energy to part the interface into two relaxed slabs, with the film still strained.", "shortest_distance_across_A": "The shortest distance between an atom of the substrate and one of the film.", "interface_dipole_eV": "How far joining raises the film's levels against the substrate's, from where a common vacuum level puts them."}, "search": ["the learned potential PET-MAD, with D3's dispersion, relaxed 32 placings, and has a work of separation of 1.51 J/m² for this one", "Li₂PdO₂ ends, before relaxing and in one cell of its face, in Li, O at 0.4 Å, Pd at 1.8 Å", "BaNiO₃ ends, before relaxing and in one cell of its face, in BaO, O₂ at 0.9 Å, Ni₂ at 1.6 Å, O₂ at 2.3 Å"], "other_endings": [], "bonding": "shortest distance across 1.96 Å (O–Li, the film's atom first); contacts within 1.17 times their covalent radii and 0.7 Å of both atoms' shortest: O–Li 12.6 per nm² at 1.96–2.16 Å, Ni–Li 3.6 per nm² at 2.40–2.58 Å, Ba–O 5.4 per nm² at 2.46–2.71 Å", "structure": {"cell_A": [[2.988, 3.732, 0.0], [-8.965, 7.464, 0.0], [0.0, 0.0, 60.48]], "symbols": "Li O Pd O Li Li O Pd O Li Li O Pd O Li Li O Pd O Li Li O Pd O Li Li O Pd O Li Li O Pd O Li Li O Pd O Li Li O Pd O Li Li O Pd O Li Li O Pd O Li Li O Pd O Li Li O Pd O Li Li O Pd O Li Li O Pd O Li Li O Pd O Li Li O Pd O Li Li O Pd O Li Li O Pd O Li Li O Pd O Li Li O Pd O Li Li O Pd O Li Li O Pd O Li Li O Pd O Li Li O Pd O Li Ba O O O Ni Ni O O O Ba Ba O O O Ni Ni O O O Ba Ba O O O Ni Ni O O O Ba Ba O O O Ni Ni O O O Ba Ba O O O Ni Ni O O O Ba Ba O O O Ni Ni O O O Ba Ba O O O Ni Ni O O O Ba Ba O O O Ni Ni O O O Ba Ba O O O Ni Ni O O O Ba Ba O O O Ni Ni O O O Ba", "substrate_atoms": 125, "positions_from_the_learned_potential_A": [[-4.49, 9.32, 7.43], [-4.48, 7.46, 7.56], [-5.98, 7.46, 8.91], [-7.47, 7.46, 10.31], [-4.48, 9.33, 10.78], [-5.97, 7.46, 11.66], [-5.98, 9.33, 12.12], [-4.48, 9.33, 13.5], [-5.98, 9.33, 14.88], [-8.97, 7.46, 15.33], [-4.48, 9.33, 16.24], [-4.48, 7.46, 16.69], [-5.98, 7.46, 18.08], [-7.47, 7.46, 19.46], [-4.48, 9.33, 19.91], [-2.99, 7.46, 20.82], [-5.98, 5.6, 21.27], [-4.48, 9.33, 22.66], [-5.97, 9.32, 24.03], [-8.96, 7.46, 24.48], [-4.46, 9.34, 25.41], [-4.48, 7.49, 25.85], [-5.96, 7.55, 27.24], [-7.46, 7.56, 28.6], [-4.57, 9.49, 29.01], [-1.5, 5.59, 7.43], [-1.5, 3.72, 7.56], [-2.99, 3.73, 8.91], [-1.5, 7.46, 10.31], [-1.5, 5.59, 10.78], [-2.99, 3.73, 11.66], [-2.99, 5.59, 12.12], [-1.49, 5.6, 13.5], [-2.99, 5.6, 14.88], [-2.99, 7.46, 15.33], [-1.49, 5.6, 16.24], [-1.49, 3.73, 16.69], [-2.99, 3.73, 18.08], [-4.48, 3.73, 19.46], [-1.49, 5.6, 19.91], [-0.0, 3.73, 20.82], [-0.0, 5.6, 21.27], [-1.49, 5.6, 22.66], [-3.0, 5.6, 24.03], [-2.98, 7.47, 24.53], [-1.5, 5.61, 25.41], [-1.5, 3.76, 25.78], [-2.99, 3.78, 27.2], [-1.46, 7.35, 28.57], [-0.87, 5.58, 28.99], [-4.49, 5.59, 7.43], [-1.5, 7.46, 7.56], [-2.99, 7.46, 8.91], [-4.48, 7.46, 10.31], [-4.48, 5.59, 10.78], [-2.99, 7.46, 11.66], [-5.98, 5.59, 12.12], [-4.48, 5.6, 13.5], [-5.98, 5.6, 14.88], [-5.98, 7.46, 15.33], [-4.48, 5.6, 16.24], [-4.48, 3.73, 16.69], [-2.99, 7.46, 18.08], [-4.48, 7.46, 19.46], [-4.48, 5.6, 19.91], [-2.99, 3.73, 20.82], [-2.99, 5.6, 21.27], [-4.48, 5.6, 22.66], [-5.97, 5.6, 24.03], [-5.95, 7.46, 24.51], [-4.48, 5.6, 25.47], [-1.53, 7.44, 25.84], [-2.99, 7.48, 27.27], [-4.51, 7.68, 28.62], [-6.1, 7.69, 30.03], [1.49, 1.86, 7.43], [-7.47, 7.46, 7.56], [-5.98, 11.19, 8.91], [1.49, 3.73, 10.31], [-7.47, 9.33, 10.78], [-5.97, 11.19, 11.66], [0.0, 1.86, 12.12], [-7.47, 9.33, 13.5], [0.0, 1.87, 14.88], [0.0, 3.73, 15.33], [1.49, 1.87, 16.24], [-7.47, 7.46, 16.69], [-8.97, 7.46, 18.08], [1.49, 3.73, 19.46], [-7.47, 9.33, 19.91], [-5.98, 7.46, 20.82], [-5.98, 9.33, 21.27], [-7.47, 9.33, 22.66], [-0.0, 1.86, 24.03], [-0.01, 3.73, 24.47], [-7.47, 9.32, 25.35], [-7.46, 7.47, 25.83], [-5.98, 11.15, 27.2], [1.47, 3.64, 28.51], [1.16, 1.86, 28.41], [-1.5, 1.86, 7.43], [1.49, 3.72, 7.56], [-0.0, 3.73, 8.91], [-1.5, 3.73, 10.31], [-1.5, 1.86, 10.78], [0.0, 3.73, 11.66], [0.0, 5.59, 12.12], [-1.49, 1.87, 13.5], [0.0, 5.6, 14.88], [-2.99, 3.73, 15.33], [-1.49, 1.87, 16.24], [1.49, 3.73, 16.69], [0.0, 3.73, 18.08], [-1.49, 3.73, 19.46], [-1.49, 1.87, 19.91], [-0.0, 0.0, 20.82], [-0.0, 1.87, 21.27], [-1.49, 1.87, 22.66], [0.0, 5.6, 24.03], [-3.0, 3.74, 24.5], [-1.5, 1.87, 25.42], [1.52, 3.69, 25.8], [-0.01, 3.75, 27.16], [-1.48, 3.87, 28.49], [-2.15, 3.55, 30.12], [-4.07, 5.79, 53.0], [-1.83, 3.92, 53.05], [-1.33, 6.59, 52.32], [-3.82, 8.72, 52.32], [-2.58, 2.99, 51.65], [-1.08, 4.86, 51.65], [-5.32, 6.86, 50.92], [-2.82, 4.72, 50.92], [-0.34, 5.79, 50.18], [-2.58, 7.65, 49.96], [-1.83, 3.92, 48.38], [-4.07, 5.79, 48.22], [-3.56, 8.43, 47.5], [-1.6, 6.88, 47.5], [-4.82, 4.85, 46.78], [-3.33, 6.72, 46.78], [-3.1, 5.01, 46.07], [-5.05, 6.56, 46.06], [-2.58, 7.65, 45.34], [-4.82, 9.52, 45.18], [-4.08, 5.79, 43.58], [-1.83, 3.92, 43.42], [-1.32, 6.56, 42.69], [-3.84, 8.74, 42.69], [-2.58, 2.99, 41.98], [-1.09, 4.85, 41.98], [-5.34, 6.87, 41.26], [-2.81, 4.7, 41.26], [-0.34, 5.79, 40.53], [-2.58, 7.65, 40.38], [-1.83, 3.92, 38.77], [-4.07, 5.79, 38.62], [-3.56, 8.43, 37.89], [-1.6, 6.88, 37.89], [-4.82, 4.85, 37.17], [-3.33, 6.72, 37.17], [-3.1, 5.01, 36.46], [-5.05, 6.56, 36.46], [-2.58, 7.65, 35.73], [-4.83, 9.51, 35.59], [-4.13, 5.72, 33.99], [-1.86, 3.91, 33.76], [-1.34, 6.54, 33.04], [-3.88, 8.69, 33.06], [-7.1, 6.67, 32.33], [-5.6, 8.54, 32.35], [-5.38, 6.81, 31.6], [-2.82, 4.67, 31.58], [-4.87, 9.45, 30.88], [-2.73, 7.49, 30.8], [0.41, 2.06, 53.0], [-6.31, 7.66, 53.05], [-5.82, 10.32, 52.32], [0.67, 4.99, 52.32], [-7.06, 6.72, 51.65], [-5.56, 8.59, 51.65], [-0.84, 3.13, 50.92], [-7.3, 8.45, 50.92], [-4.82, 9.52, 50.18], [1.9, 3.92, 49.96], [-6.32, 7.65, 48.38], [0.41, 2.05, 48.22], [0.93, 4.7, 47.5], [-6.08, 10.61, 47.5], [-0.34, 1.12, 46.78], [1.15, 2.99, 46.78], [-7.58, 8.74, 46.07], [-0.57, 2.83, 46.06], [1.9, 3.92, 45.34], [-0.34, 5.79, 45.18], [0.41, 2.05, 43.58], [-6.32, 7.65, 43.42], [-5.8, 10.3, 42.69], [0.64, 5.01, 42.69], [-7.06, 6.72, 41.98], [-5.57, 8.59, 41.98], [-0.85, 3.14, 41.26], [-7.29, 8.43, 41.26], [-4.82, 9.52, 40.53], [1.9, 3.92, 40.38], [-6.32, 7.65, 38.77], [0.41, 2.05, 38.62], [0.93, 4.7, 37.89], [-6.08, 10.61, 37.89], [-0.34, 1.12, 37.17], [1.15, 2.99, 37.17], [-7.58, 8.74, 36.46], [-0.57, 2.83, 36.46], [1.9, 3.92, 35.73], [-0.36, 5.78, 35.59], [0.44, 2.1, 34.02], [-6.35, 7.6, 33.77], [-5.83, 10.25, 33.07], [0.61, 4.99, 33.07], [-2.6, 2.96, 32.36], [-1.1, 4.83, 32.32], [-0.88, 3.1, 31.61], [-7.3, 8.4, 31.59], [-0.32, 5.77, 30.87], [2.03, 4.08, 30.93]], "relaxed_positions_A": [[-4.49, 9.32, 7.43], [-4.48, 7.46, 7.56], [-5.98, 7.46, 8.91], [-7.47, 7.46, 10.31], [-4.48, 9.33, 10.78], [-5.97, 7.46, 11.66], [-5.98, 9.33, 12.12], [-4.48, 9.33, 13.5], [-5.98, 9.33, 14.88], [-8.97, 7.46, 15.33], [-4.48, 9.33, 16.24], [-4.48, 7.46, 16.69], [-5.98, 7.46, 18.08], [-7.47, 7.46, 19.46], [-4.48, 9.33, 19.91], [-2.99, 7.46, 20.82], [-5.98, 5.6, 21.27], [-4.48, 9.33, 22.66], [-5.97, 9.32, 24.04], [-8.97, 7.46, 24.47], [-4.46, 9.34, 25.4], [-4.47, 7.5, 25.9], [-5.96, 7.52, 27.27], [-7.48, 7.55, 28.65], [-4.6, 9.47, 28.94], [-1.5, 5.59, 7.43], [-1.5, 3.72, 7.56], [-2.99, 3.73, 8.91], [-1.5, 7.46, 10.31], [-1.5, 5.59, 10.78], [-2.99, 3.73, 11.66], [-2.99, 5.59, 12.12], [-1.49, 5.6, 13.5], [-2.99, 5.6, 14.88], [-2.99, 7.46, 15.33], [-1.49, 5.6, 16.24], [-1.49, 3.73, 16.69], [-2.99, 3.73, 18.08], [-4.48, 3.73, 19.46], [-1.49, 5.6, 19.91], [0.0, 3.73, 20.82], [0.0, 5.6, 21.27], [-1.49, 5.6, 22.66], [-3.0, 5.61, 24.04], [-2.98, 7.47, 24.53], [-1.5, 5.62, 25.39], [-1.5, 3.77, 25.79], [-2.98, 3.77, 27.22], [-1.43, 7.35, 28.62], [-0.84, 5.57, 28.93], [-4.49, 5.59, 7.43], [-1.5, 7.46, 7.56], [-2.99, 7.46, 8.91], [-4.48, 7.46, 10.31], [-4.48, 5.59, 10.78], [-2.99, 7.46, 11.66], [-5.98, 5.59, 12.12], [-4.48, 5.6, 13.5], [-5.98, 5.6, 14.88], [-5.98, 7.46, 15.33], [-4.48, 5.6, 16.24], [-4.48, 3.73, 16.69], [-2.99, 7.46, 18.08], [-4.48, 7.46, 19.46], [-4.48, 5.6, 19.91], [-2.99, 3.73, 20.82], [-2.99, 5.6, 21.27], [-4.48, 5.6, 22.66], [-5.97, 5.6, 24.05], [-5.95, 7.46, 24.51], [-4.48, 5.6, 25.46], [-1.54, 7.45, 25.87], [-2.98, 7.48, 27.32], [-4.52, 7.62, 28.69], [-6.09, 7.64, 30.0], [1.49, 1.86, 7.43], [-7.47, 7.46, 7.56], [-5.98, 11.19, 8.91], [1.49, 3.73, 10.31], [-7.47, 9.33, 10.78], [-5.97, 11.19, 11.66], [0.0, 1.86, 12.12], [-7.47, 9.33, 13.5], [0.0, 1.87, 14.88], [0.0, 3.73, 15.33], [1.49, 1.87, 16.24], [-7.47, 7.46, 16.69], [-8.97, 7.46, 18.08], [1.49, 3.73, 19.46], [-7.47, 9.33, 19.91], [-5.98, 7.46, 20.82], [-5.98, 9.33, 21.27], [-7.47, 9.33, 22.66], [-0.0, 1.86, 24.04], [-0.03, 3.74, 24.46], [-7.47, 9.32, 25.32], [-7.45, 7.48, 25.86], [-5.98, 11.16, 27.22], [1.46, 3.63, 28.54], [1.24, 1.85, 28.33], [-1.5, 1.86, 7.43], [1.49, 3.72, 7.56], [-0.0, 3.73, 8.91], [-1.5, 3.73, 10.31], [-1.5, 1.86, 10.78], [0.0, 3.73, 11.66], [0.0, 5.59, 12.12], [-1.49, 1.87, 13.5], [0.0, 5.6, 14.88], [-2.99, 3.73, 15.33], [-1.49, 1.87, 16.24], [1.49, 3.73, 16.69], [0.0, 3.73, 18.08], [-1.49, 3.73, 19.46], [-1.49, 1.87, 19.91], [0.0, 0.0, 20.82], [0.0, 1.87, 21.27], [-1.49, 1.87, 22.66], [0.0, 5.61, 24.04], [-3.0, 3.74, 24.5], [-1.51, 1.87, 25.41], [1.52, 3.69, 25.81], [-0.01, 3.74, 27.17], [-1.47, 3.85, 28.52], [-2.21, 3.59, 30.11], [-4.07, 5.8, 52.98], [-1.82, 3.93, 53.04], [-1.33, 6.6, 52.3], [-3.81, 8.73, 52.3], [-2.57, 2.99, 51.63], [-1.07, 4.87, 51.63], [-5.31, 6.87, 50.9], [-2.81, 4.72, 50.9], [-0.33, 5.8, 50.16], [-2.58, 7.66, 49.94], [-1.83, 3.93, 48.36], [-4.07, 5.79, 48.21], [-3.55, 8.44, 47.48], [-1.59, 6.88, 47.48], [-4.81, 4.86, 46.76], [-3.32, 6.73, 46.76], [-3.09, 5.02, 46.05], [-5.05, 6.57, 46.05], [-2.58, 7.66, 45.32], [-4.82, 9.53, 45.16], [-4.07, 5.79, 43.56], [-1.83, 3.93, 43.4], [-1.31, 6.57, 42.67], [-3.84, 8.75, 42.67], [-2.57, 3.0, 41.96], [-1.08, 4.86, 41.96], [-5.33, 6.88, 41.24], [-2.8, 4.71, 41.24], [-0.33, 5.79, 40.52], [-2.57, 7.66, 40.36], [-1.83, 3.93, 38.75], [-4.07, 5.79, 38.6], [-3.55, 8.44, 37.87], [-1.59, 6.88, 37.87], [-4.81, 4.86, 37.16], [-3.32, 6.73, 37.15], [-3.09, 5.02, 36.44], [-5.05, 6.57, 36.44], [-2.58, 7.66, 35.71], [-4.81, 9.52, 35.57], [-4.12, 5.73, 33.95], [-1.87, 3.89, 33.79], [-1.36, 6.52, 33.07], [-3.88, 8.69, 33.08], [-7.09, 6.67, 32.36], [-5.6, 8.54, 32.37], [-5.38, 6.82, 31.64], [-2.84, 4.65, 31.62], [-4.86, 9.46, 30.92], [-2.75, 7.47, 30.74], [0.42, 2.06, 52.98], [-6.3, 7.66, 53.04], [-5.81, 10.33, 52.3], [0.67, 5.0, 52.3], [-7.06, 6.73, 51.63], [-5.55, 8.6, 51.63], [-0.83, 3.14, 50.9], [-7.29, 8.46, 50.9], [-4.81, 9.53, 50.16], [1.91, 3.92, 49.94], [-6.31, 7.66, 48.36], [0.42, 2.06, 48.21], [0.93, 4.71, 47.48], [-6.08, 10.62, 47.48], [-0.33, 1.13, 46.76], [1.16, 2.99, 46.76], [-7.57, 8.75, 46.05], [-0.56, 2.84, 46.05], [1.91, 3.93, 45.32], [-0.33, 5.79, 45.16], [0.41, 2.06, 43.56], [-6.31, 7.66, 43.4], [-5.79, 10.3, 42.67], [0.65, 5.02, 42.67], [-7.05, 6.73, 41.96], [-5.56, 8.59, 41.96], [-0.85, 3.15, 41.24], [-7.29, 8.44, 41.24], [-4.82, 9.53, 40.52], [1.91, 3.93, 40.36], [-6.31, 7.66, 38.75], [0.42, 2.06, 38.6], [0.93, 4.71, 37.87], [-6.08, 10.62, 37.87], [-0.33, 1.13, 37.16], [1.16, 2.99, 37.15], [-7.57, 8.75, 36.44], [-0.56, 2.84, 36.44], [1.91, 3.93, 35.71], [-0.36, 5.78, 35.57], [0.45, 2.11, 33.98], [-6.35, 7.6, 33.8], [-5.83, 10.25, 33.08], [0.6, 4.96, 33.09], [-2.62, 2.95, 32.38], [-1.12, 4.81, 32.34], [-0.91, 3.09, 31.64], [-7.29, 8.39, 31.63], [-0.34, 5.75, 30.91], [2.08, 4.12, 30.87]], "largest_force_eV_per_A": 0.03}, "notes_on_the_results": {"warnings": ["In the slab of BaNiO₃, the elements' potentials have shifted from the bulk's by amounts that differ by 0.26 eV, and their mean places its edges.", "The joined cell has rearranged, moving an atom of Li in Li₂PdO₂ by 2.8 Å, and another search could end elsewhere.", "The crystals have begun to react or mix, and the values include that. These atoms have lost at least half of their shortest bonds to their own crystal, and are bonded to the other: 1 Li of Li₂PdO₂ (from O to O)."]}, "run_times": ["structure search with the learned potential PET-MAD and D3 (225 atoms): 434 s on 16 vCPUs (AMD EPYC).", "r²SCAN+rVV10 potentials and edges of a bulk crystal in our DFT code, 2 runs (5 to 10 atoms): 5 to 11 s each on 16 vCPUs (AMD EPYC, Intel Xeon).", "HSE06 band edges of a bulk crystal in our DFT code, 2 runs (5 to 10 atoms): 6 to 9 s each on 16 vCPUs (AMD EPYC).", "r²SCAN+rVV10 relaxation of a slab in our DFT code, 3 runs (100 to 225 atoms): 143 to 1,126 s each on 16 vCPUs (AMD EPYC).", "r²SCAN+rVV10 single point of a slab in our DFT code, 3 runs (100 to 225 atoms): 82 to 396 s each on 16 vCPUs (AMD EPYC)."]}